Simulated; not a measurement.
{"formula": "GdSc(BO3)2", "space_group": "R-3", "property": "magnetic ordering temperature, exchange couplings and magnons", "method": {"name": "r²SCAN fit to collinear orders' energies, with a classical Monte Carlo", "program": "The DFT code and UppASD 6.0.2", "known_error": "Our tests had too few crystals with such spins to give its error."}, "notes": ["These values belong to the calculated collinear order, which may well not be the real one, and another order would have others.", "The couplings are from the energies of collinear orders, with the relaxed crystal held. 18 runs were made, in cells of up to 40 atoms. The k-meshes have 24 to 49 points.", "The remaining notes are on the crystal's structure and ground state.", "The gap in r²SCAN is typically 20 to 30% too narrow, by our tests.", "r²SCAN can choose the wrong magnetic order, or give one to a crystal that really has none."], "caution": "The crystal's structure or ground state is in some doubt; see the notes after the results.", "structure": {"cell": {"a": 4.898, "c": 16.097}, "sites": [["Gd", "3a", 0, 0, 0], ["Sc", "3b", 0, 0, 0.5], ["B", "6c", 0, 0, 0.2439], ["O", "18f", 0.0252, 0.2929, 0.2454]], "relaxed_in": "r²SCAN", "starting_structure": "a guess, made by putting other elements into another crystal's structure, and relaxing or resizing it with learned potentials"}, "values": {"curie_temperature_K": null}, "ground_state": {"method": "r²SCAN", "program": "dft", "energy_above_hull_meV_per_atom": 14, "magnetic_order": "ferromagnetic", "kind_of_order_is_decided_in_this_method": false}, "notes_on_the_results": {"notes": ["They are fitted to E = −Σ J e·e over pairs of unit vectors, so a positive J favours parallel spins. There are 6 couplings, out to 9.2 Å, which take in those of longer bonds. Of the couplings, 2 are too small to tell from none, and taken as none. The fit misses the energies by 0.00 meV per spin, where those energies span 0.02 meV per spin. The spins are Gd 7.0 μB, by the orders' net moments.", "No coupling reaches 0.01 meV, so its spins are as good as free, and there are no values.", "The remaining notes are on the crystal's structure and ground state.", "The magnetic order is undecided, since the lowest states are too close to rank with confidence.", "The gap depends on the order: in r²SCAN and on the same k-points, another state, with opposed spins and no net moment, has a gap that is 0.08 eV wider."]}, "run_times": {"this_property": ["r²SCAN single point, 2 runs (20 atoms, 49 k-points, spin-polarised): 12 to 21 s each on 4 vCPUs (Intel Xeon).", "r²SCAN single point, 16 runs (spin-polarised): from 9 s (20 atoms, 40 k-points) to 54 s (40 atoms, 24 k-points) on 16 vCPUs (Intel Xeon), summing to 6.0 min.", "Together these used 99 vCPU-minutes."]}}